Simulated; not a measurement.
{"material": "P-3m1 Ge₂Sb₂Te₅(0001) on Fm-3m Cs₂GeF₆(111)", "family": "junctions of semiconductors and insulators", "design": {"substrate": "Cs2GeF6", "film": "Ge2Sb2Te5", "fit": 1}, "method": "One abrupt interface between two stoichiometric slabs in vacuum, at 0 K, with the film strained to the substrate. Indices are on the axes of each space group's standard setting. Each crystal was relaxed beforehand in r²SCAN+rVV10 in VASP. The learned potential PET-MAD ranked its faces and endings, and with D3 chose the arrangement, and but for magnetic metals and some other magnets set the film's thinning and inner displacements and each slab's far face, which DFT holds as they are. r²SCAN+rVV10 in our DFT code (PAW, 480 eV, dipole correction) relaxed up to 6 Å on each side of the interface, and the same atoms of each slab alone, for up to three pairs of endings. The values are those of the pair with the highest work of separation less the cost of its two cuts, which is the potential's less what the bare slabs gain in DFT. Band edges are those of the unstrained bulk crystals in HSE06, plus any spin–orbit shift from r²SCAN in VASP, lined up by the atoms' potentials in each slab's middle, and followed to the interface along any field there.", "check_against_measurements": {"summary": "The valence offsets were compared with published measurements on 103 pairs, whatever face was measured, and the conduction offsets on 40, many of them derived from measured gaps. They were 0.91 and 0.93 eV off (root mean square). Half of the valence offsets were within 0.38 eV, but 19 missed by over 1 eV, and the worst by 3.9 eV. Sorted afterwards, those with a face that is said to be made neutral by a partly filled plane, or with a warning of a field, did no better than predicting no change, and those with a gap of over 6 eV were about 1.2 eV off. The work and the dipole are unchecked. About a fifth of the library was added after this comparison: most of its magnets, ordered alloys and semimetals, every crystal of over 24 atoms, and those with Pr, Nd or a noble gas.", "properties": {"valence offset": {"bar": "missed, with a mean error in a change of 0.92 eV, against a bar of 0.35 and 1.76 for predicting no change", "least_change_taken_as_resolved": "0.95 eV"}, "conduction offset": {"bar": "missed, with a mean error in a change of 0.70 eV, against a bar of 0.35 and 1.42 for predicting no change", "least_change_taken_as_resolved": "0.95 eV"}}}, "known_limit": "Our DFT code often warns that a k-mesh, which is shifted off Γ, lacks the crystal's symmetry. For 107 bulk crystals with that warning, the HSE06 gaps were within 0.1 eV of VASP's. Its effect on the slabs is untested.", "warnings": ["Spin–orbit coupling may close or invert Ge₂Sb₂Te₅'s gap, which these edges don't allow for, so they may be out by a few tenths of an eV.", "Ge₂Sb₂Te₅ is a small ordered cell, which stands for a crystal whose mixed atoms are usually disordered. Its gap and band edges may differ from a random one's by a few tenths of an eV.", "Nothing tests how far the two crystals would react in time, or whether this interface could be grown. Other faces, endings or oxygen contents can give very different values."], "substrate": {"formula": "Cs2GeF6", "space_group": "Fm-3m", "lattice_lengths_A": [8.836, 8.836, 8.836], "face": "(111)", "cells_in_the_ending": 1, "outer_planes_before_relaxing": "CsF₃, Ge at 1.3 Å, CsF₃ at 2.4 Å", "on_the_relaxed_bare_face": "each element's outermost atom lies at a depth of 0.0 Å for Cs, 0.2 Å for F and 1.2 Å for Ge", "hse06_gap_eV": 8.79, "r2scan_rvv10_gap_without_spin_orbit_coupling_eV": 7.32, "spin_orbit_coupling_included": true, "bare_ionisation_energy_eV": 9.47, "bare_electron_affinity_eV": 0.67}, "film": {"formula": "Ge2Sb2Te5", "space_group": "P-3m1", "lattice_lengths_A": [4.243, 4.243, 17.33], "face": "(0001)", "cells_in_the_ending": 1, "outer_planes_before_relaxing": "Te, Sb at 1.7 Å", "on_the_relaxed_bare_face": "each element's outermost atom lies at a depth of 0.0 Å for Te, 1.8 Å for Sb and 5.6 Å for Ge", "note": "The lattice lengths are the unstrained crystal's, and the bare levels the strained film's.", "hse06_gap_eV": 0.33, "r2scan_rvv10_gap_without_spin_orbit_coupling_eV": 0.37, "spin_orbit_coupling_included": true, "bare_ionisation_energy_eV": 4.48, "bare_electron_affinity_eV": 4.15}, "fit": "7 cells of Ge₂Sb₂Te₅(0001) on 3 of Cs₂GeF₆(111), with [5-4-10] along [1-21], in 101.4 Å² and 234 atoms; the film is strained by −3.6% and −3.6% in the plane and +3.7% along its normal", "values": {"valence_offset_eV": 5.36, "conduction_offset_eV": -3.1, "work_of_separation_J_per_m2": 0.17, "shortest_distance_across_A": 3.62, "interface_dipole_eV": 0.38, "alignment": "straddling (type I), with the lower conduction edge in Ge₂Sb₂Te₅ and the higher valence edge in Ge₂Sb₂Te₅"}, "standard_errors": {}, "definitions": {"valence_offset_eV": "The film's valence edge less the substrate's.", "conduction_offset_eV": "The film's conduction edge less the substrate's.", "work_of_separation_J_per_m2": "The energy to part the interface into two relaxed slabs, with the film still strained.", "shortest_distance_across_A": "The shortest distance between an atom of the substrate and one of the film.", "interface_dipole_eV": "How far joining raises the film's levels against the substrate's, from where a common vacuum level puts them."}, "search": ["the learned potential PET-MAD, with D3's dispersion, relaxed 32 placings, and has a work of separation of 0.19 J/m² for this one", "Cs₂GeF₆ ends, before relaxing and in one cell of its face, in CsF₃, Ge at 1.3 Å, CsF₃ at 2.4 Å", "Ge₂Sb₂Te₅ ends, before relaxing and in one cell of its face, in Te, Sb at 1.7 Å"], "other_endings": [], "bonding": "shortest distance across 3.62 Å (Te–F, the film's atom first); contacts within 1.17 times their covalent radii and 0.7 Å of both atoms' shortest: Te–Cs 6.9 per nm² at 3.70–4.24 Å", "structure": {"cell_A": [[0.0, 10.822, 0.0], [-9.372, -5.411, 0.0], [0.0, 0.0, 67.2]], "symbols": "Cs F F F Ge F F F Cs Cs F F F Ge F F F Cs Cs F F F Ge F F F Cs Cs F F F Ge F F F Cs Cs F F F Ge F F F Cs Cs F F F Ge F F F Cs Cs F F F Ge F F F Cs Cs F F F Ge F F F Cs Cs F F F Ge F F F Cs Cs F F F Ge F F F Cs Cs F F F Ge F F F Cs Cs F F F Ge F F F Cs Te Sb Te Ge Te Ge Te Sb Te Te Sb Te Ge Te Ge Te Sb Te Te Sb Te Ge Te Ge Te Sb Te Te Sb Te Ge Te Ge Te Sb Te Te Sb Te Ge Te Ge Te Sb Te Te Sb Te Ge Te Ge Te Sb Te Te Sb Te Ge Te Ge Te Sb Te Te Sb Te Ge Te Ge Te Sb Te Te Sb Te Ge Te Ge Te Sb Te Te Sb Te Ge Te Ge Te Sb Te Te Sb Te Ge Te Ge Te Sb Te Te Sb Te Ge Te Ge Te Sb Te Te Sb Te Ge Te Ge Te Sb Te Te Sb Te Ge Te Ge Te Sb Te", "substrate_atoms": 108, "positions_from_the_learned_potential_A": [[-6.25, 3.6, 6.68], [-1.29, 0.74, 6.88], [-3.13, 3.92, 6.88], [-4.96, 0.74, 6.88], [-6.25, 0.0, 7.9], [-8.1, 4.67, 8.95], [-6.25, 1.47, 8.96], [-4.4, 4.67, 8.96], [-3.12, 1.81, 9.23], [-6.25, -0.0, 11.79], [-4.41, 2.54, 12.02], [-3.12, 0.32, 12.02], [-1.84, 2.54, 12.02], [-3.12, 1.8, 13.06], [-1.84, 1.06, 14.11], [-3.12, 3.28, 14.11], [-4.41, 1.06, 14.11], [-6.25, 3.61, 14.34], [-3.12, 1.8, 16.89], [-7.53, 4.35, 17.12], [-6.25, 2.13, 17.12], [-4.97, 4.35, 17.12], [-6.25, 3.61, 18.17], [-4.97, 2.87, 19.21], [-6.25, 5.09, 19.21], [-7.53, 2.87, 19.21], [-6.25, -0.0, 19.44], [-6.24, 3.6, 21.98], [-1.3, 0.72, 22.3], [-3.1, 3.94, 22.31], [-4.97, 0.77, 22.32], [-6.24, 0.02, 23.37], [-8.07, 4.69, 24.35], [-6.24, 1.48, 24.42], [-4.42, 4.67, 24.36], [-3.11, 1.82, 24.49], [-9.37, -1.81, 6.68], [-4.42, 6.15, 6.88], [-6.25, -1.49, 6.88], [-8.09, -4.67, 6.88], [-0.0, 0.0, 7.9], [-1.85, 4.67, 8.95], [-0.01, 1.47, 8.96], [-7.53, -0.74, 8.96], [-6.25, 7.22, 9.23], [0.0, 0.0, 11.79], [-7.53, -2.87, 12.02], [-6.25, 5.73, 12.02], [-4.97, -2.87, 12.02], [-6.25, 7.21, 13.06], [-4.97, 6.47, 14.11], [-6.25, -2.13, 14.11], [-7.53, 6.47, 14.11], [0.0, 3.61, 14.34], [-6.25, 7.21, 16.89], [-1.28, 4.35, 17.12], [-0.0, 2.13, 17.12], [-8.09, -1.06, 17.12], [0.0, 3.61, 18.17], [-8.09, -2.54, 19.21], [-0.0, 5.09, 19.21], [-1.28, 2.87, 19.21], [0.0, 0.0, 19.44], [-9.37, -1.78, 21.99], [-4.36, 6.14, 22.26], [-6.24, -1.43, 22.27], [-8.13, 6.13, 22.24], [-0.01, 0.01, 23.35], [-1.84, 4.68, 24.41], [-9.36, -3.9, 24.34], [-7.52, -0.75, 24.38], [-6.25, 7.21, 24.31], [-3.12, 9.02, 6.68], [-7.54, 0.74, 6.88], [-0.0, 9.33, 6.88], [-1.84, 6.16, 6.88], [-3.13, 5.41, 7.9], [-4.97, -0.74, 8.95], [-3.13, 6.88, 8.96], [-1.28, 10.08, 8.96], [-9.37, 1.81, 9.23], [-3.12, 5.41, 11.79], [-1.28, 7.95, 12.02], [0.0, 5.73, 12.02], [-8.09, 2.54, 12.02], [0.0, 7.21, 13.06], [-8.09, 1.06, 14.11], [0.0, 8.69, 14.11], [-1.28, 6.47, 14.11], [-3.12, 9.02, 14.34], [0.0, 7.21, 16.89], [-4.41, -1.06, 17.12], [-3.12, 7.54, 17.12], [-1.84, 9.76, 17.12], [-3.12, 9.02, 18.17], [-1.84, 8.28, 19.21], [-3.12, -0.32, 19.21], [-4.41, 8.28, 19.21], [-3.12, 5.41, 19.44], [-3.12, -1.8, 21.99], [-7.52, 0.77, 22.33], [-0.03, 9.34, 22.31], [-1.82, 6.15, 22.32], [-3.11, 5.42, 23.36], [-4.95, -0.75, 24.37], [-3.13, 6.9, 24.37], [-1.28, -0.72, 24.41], [-9.36, 1.83, 24.51], [-6.99, 1.29, 60.52], [-9.22, 2.06, 58.75], [-8.77, -0.25, 56.65], [-6.98, 1.29, 54.94], [-9.22, 2.06, 53.16], [-8.77, -0.26, 51.39], [-6.99, 1.29, 49.67], [-9.22, 2.06, 47.57], [-8.77, -0.25, 45.79], [-6.99, 1.29, 42.57], [-9.22, 2.06, 40.8], [-8.77, -0.25, 38.69], [-6.98, 1.29, 36.98], [-9.22, 2.06, 35.2], [-8.77, -0.26, 33.42], [-6.99, 1.31, 31.72], [-9.21, 2.07, 29.58], [-8.76, -0.27, 27.84], [-2.98, 2.06, 60.52], [-5.21, 2.83, 58.75], [-4.76, 0.52, 56.65], [-2.97, 2.06, 54.94], [-5.2, 2.84, 53.16], [-4.75, 0.52, 51.39], [-2.97, 2.07, 49.67], [-5.2, 2.84, 47.57], [-4.76, 0.52, 45.79], [-2.97, 2.06, 42.57], [-5.2, 2.83, 40.8], [-4.76, 0.52, 38.69], [-2.97, 2.06, 36.98], [-5.2, 2.84, 35.2], [-4.75, 0.52, 33.42], [-2.97, 2.07, 31.72], [-5.18, 2.84, 29.57], [-4.78, 0.51, 27.83], [-4.31, -1.8, 60.52], [-6.55, -1.03, 58.75], [-6.1, -3.35, 56.65], [-4.31, -1.8, 54.94], [-6.54, -1.03, 53.16], [-6.09, -3.35, 51.39], [-4.31, -1.8, 49.67], [-6.54, -1.03, 47.57], [-6.1, -3.35, 45.79], [-4.31, -1.8, 42.57], [-6.54, -1.03, 40.8], [-6.09, -3.35, 38.69], [-4.31, -1.8, 36.98], [-6.54, -1.03, 35.2], [-6.09, -3.35, 33.42], [-4.3, -1.8, 31.71], [-6.55, -1.01, 29.67], [-6.09, -3.33, 27.96], [-8.33, -2.57, 60.52], [-1.19, 3.6, 58.75], [-0.74, 1.29, 56.65], [-8.32, -2.58, 54.94], [-1.19, 3.61, 53.16], [-0.74, 1.29, 51.39], [-8.33, -2.57, 49.67], [-1.19, 3.61, 47.57], [-0.74, 1.29, 45.79], [-8.33, -2.57, 42.57], [-1.18, 3.61, 40.8], [-0.74, 1.29, 38.69], [-8.32, -2.58, 36.98], [-1.19, 3.61, 35.2], [-0.74, 1.29, 33.42], [-8.33, -2.57, 31.71], [-1.19, 3.6, 29.58], [-0.73, 1.29, 27.82], [-0.3, 9.79, 60.52], [-2.53, -0.26, 58.75], [-2.08, 8.25, 56.65], [-0.29, 9.79, 54.94], [-2.52, -0.25, 53.16], [-2.08, 8.25, 51.39], [-0.29, 9.8, 49.67], [-2.52, -0.25, 47.57], [-2.08, 8.25, 45.79], [-0.29, 9.79, 42.57], [-2.52, -0.26, 40.8], [-2.08, 8.25, 38.69], [-0.29, 9.79, 36.98], [-2.52, -0.25, 35.2], [-2.08, 8.25, 33.42], [-0.3, 9.79, 31.73], [-2.52, -0.23, 29.59], [-2.1, 8.26, 27.83], [-1.64, 5.93, 60.52], [-3.87, 6.7, 58.75], [-3.42, 4.38, 56.65], [-1.63, 5.93, 54.94], [-3.86, 6.7, 53.16], [-3.41, 4.38, 51.39], [-1.63, 5.93, 49.67], [-3.86, 6.7, 47.57], [-3.42, 4.38, 45.79], [-1.63, 5.93, 42.57], [-3.86, 6.7, 40.8], [-3.42, 4.38, 38.69], [-1.63, 5.93, 36.98], [-3.86, 6.7, 35.2], [-3.41, 4.38, 33.42], [-1.61, 5.93, 31.72], [-3.83, 6.7, 29.65], [-3.41, 4.4, 27.81], [-5.65, 5.16, 60.52], [-7.88, 5.92, 58.75], [-7.44, 3.61, 56.65], [-5.65, 5.15, 54.94], [-7.88, 5.93, 53.16], [-7.43, 3.61, 51.39], [-5.65, 5.16, 49.67], [-7.88, 5.93, 47.57], [-7.44, 3.61, 45.79], [-5.65, 5.16, 42.57], [-7.88, 5.93, 40.8], [-7.43, 3.61, 38.69], [-5.65, 5.15, 36.98], [-7.88, 5.93, 35.2], [-7.43, 3.61, 33.42], [-5.65, 5.16, 31.71], [-7.89, 5.91, 29.64], [-7.42, 3.62, 27.81]], "relaxed_positions_A": [[-6.25, 3.6, 6.68], [-1.29, 0.74, 6.88], [-3.13, 3.92, 6.88], [-4.96, 0.74, 6.88], [-6.25, 0.0, 7.9], [-8.1, 4.67, 8.95], [-6.25, 1.47, 8.96], [-4.4, 4.67, 8.96], [-3.12, 1.81, 9.23], [-6.25, 0.0, 11.79], [-4.41, 2.54, 12.02], [-3.12, 0.32, 12.02], [-1.84, 2.54, 12.02], [-3.12, 1.8, 13.06], [-1.84, 1.06, 14.11], [-3.12, 3.28, 14.11], [-4.41, 1.06, 14.11], [-6.25, 3.61, 14.34], [-3.12, 1.8, 16.89], [-7.53, 4.35, 17.12], [-6.25, 2.13, 17.12], [-4.97, 4.35, 17.12], [-6.25, 3.61, 18.17], [-4.97, 2.87, 19.21], [-6.25, 5.09, 19.21], [-7.53, 2.87, 19.21], [-6.25, 0.0, 19.44], [-6.24, 3.61, 22.0], [-1.3, 0.73, 22.26], [-3.09, 3.94, 22.27], [-4.97, 0.77, 22.28], [-6.24, 0.02, 23.33], [-8.08, 4.69, 24.31], [-6.24, 1.49, 24.37], [-4.41, 4.67, 24.31], [-3.11, 1.82, 24.49], [-9.37, -1.81, 6.68], [-4.42, 6.15, 6.88], [-6.25, -1.49, 6.88], [-8.09, -4.67, 6.88], [-0.0, 0.0, 7.9], [-1.85, 4.67, 8.95], [-0.01, 1.47, 8.96], [-7.53, -0.74, 8.96], [-6.25, 7.22, 9.23], [0.0, 0.0, 11.79], [-7.53, -2.87, 12.02], [-6.25, 5.73, 12.02], [-4.97, -2.87, 12.02], [-6.25, 7.21, 13.06], [-4.97, 6.47, 14.11], [-6.25, -2.13, 14.11], [-7.53, 6.47, 14.11], [0.0, 3.61, 14.34], [-6.25, 7.21, 16.89], [-1.28, 4.35, 17.12], [0.0, 2.13, 17.12], [-8.09, -1.06, 17.12], [0.0, 3.61, 18.17], [-8.09, -2.54, 19.21], [0.0, 5.09, 19.21], [-1.28, 2.87, 19.21], [0.0, 0.0, 19.44], [-9.37, -1.79, 22.0], [-4.36, 6.14, 22.23], [-6.24, -1.42, 22.23], [-8.13, 6.13, 22.21], [-0.01, 0.0, 23.31], [-1.83, 4.68, 24.36], [-9.36, -3.9, 24.3], [-7.53, -0.74, 24.33], [-6.25, 7.21, 24.29], [-3.12, 9.02, 6.68], [-7.54, 0.74, 6.88], [-0.0, 9.33, 6.88], [-1.84, 6.16, 6.88], [-3.13, 5.41, 7.9], [-4.97, -0.74, 8.95], [-3.13, 6.88, 8.96], [-1.28, 10.08, 8.96], [-9.37, 1.81, 9.23], [-3.12, 5.41, 11.79], [-1.28, 7.95, 12.02], [0.0, 5.73, 12.02], [-8.09, 2.54, 12.02], [0.0, 7.21, 13.06], [-8.09, 1.06, 14.11], [0.0, 8.69, 14.11], [-1.28, 6.47, 14.11], [-3.12, 9.02, 14.34], [0.0, 7.21, 16.89], [-4.41, -1.06, 17.12], [-3.12, 7.54, 17.12], [-1.84, 9.76, 17.12], [-3.12, 9.02, 18.17], [-1.84, 8.28, 19.21], [-3.12, -0.32, 19.21], [-4.41, 8.28, 19.21], [-3.12, 5.41, 19.44], [-3.12, -1.8, 22.0], [-7.52, 0.77, 22.28], [-0.03, 9.34, 22.27], [-1.81, 6.15, 22.28], [-3.1, 5.41, 23.32], [-4.95, -0.74, 24.32], [-3.13, 6.9, 24.33], [-1.28, -0.72, 24.36], [-9.36, 1.83, 24.5], [-6.99, 1.29, 60.52], [-9.23, 2.06, 58.75], [-8.78, -0.25, 56.65], [-6.99, 1.29, 54.94], [-9.22, 2.07, 53.16], [-8.77, -0.25, 51.39], [-6.99, 1.29, 49.67], [-9.22, 2.07, 47.56], [-8.78, -0.25, 45.79], [-6.99, 1.29, 42.57], [-9.22, 2.06, 40.8], [-8.77, -0.25, 38.69], [-6.99, 1.29, 36.98], [-9.22, 2.07, 35.2], [-8.77, -0.25, 33.42], [-6.99, 1.31, 31.72], [-9.22, 2.07, 29.58], [-8.76, -0.28, 27.85], [-2.98, 2.07, 60.52], [-5.21, 2.83, 58.75], [-4.76, 0.52, 56.65], [-2.97, 2.07, 54.94], [-5.2, 2.84, 53.16], [-4.76, 0.52, 51.39], [-2.97, 2.07, 49.67], [-5.2, 2.84, 47.56], [-4.76, 0.52, 45.79], [-2.97, 2.07, 42.57], [-5.2, 2.84, 40.8], [-4.76, 0.52, 38.69], [-2.97, 2.07, 36.98], [-5.2, 2.84, 35.2], [-4.76, 0.52, 33.42], [-2.98, 2.06, 31.7], [-5.2, 2.84, 29.57], [-4.78, 0.5, 27.85], [-4.32, -1.8, 60.52], [-6.55, -1.03, 58.75], [-6.1, -3.34, 56.65], [-4.31, -1.8, 54.94], [-6.54, -1.02, 53.16], [-6.09, -3.35, 51.39], [-4.31, -1.8, 49.67], [-6.54, -1.02, 47.56], [-6.1, -3.34, 45.79], [-4.31, -1.8, 42.57], [-6.54, -1.03, 40.8], [-6.1, -3.34, 38.69], [-4.31, -1.8, 36.98], [-6.54, -1.02, 35.2], [-6.09, -3.35, 33.42], [-4.3, -1.8, 31.7], [-6.56, -1.01, 29.7], [-6.09, -3.33, 27.98], [-8.33, -2.57, 60.52], [-1.19, 3.61, 58.75], [-0.74, 1.29, 56.65], [-8.33, -2.57, 54.94], [-1.19, 3.61, 53.16], [-0.74, 1.29, 51.39], [-8.33, -2.57, 49.67], [-1.19, 3.61, 47.56], [-0.74, 1.29, 45.79], [-8.33, -2.57, 42.57], [-1.19, 3.61, 40.8], [-0.74, 1.29, 38.69], [-8.33, -2.57, 36.98], [-1.19, 3.61, 35.2], [-0.74, 1.29, 33.42], [-8.33, -2.58, 31.7], [-1.2, 3.6, 29.58], [-0.72, 1.29, 27.83], [-0.3, 9.8, 60.52], [-2.53, -0.26, 58.75], [-2.08, 8.25, 56.65], [-0.29, 9.8, 54.94], [-2.53, -0.25, 53.16], [-2.08, 8.25, 51.39], [-0.3, 9.8, 49.67], [-2.53, -0.25, 47.56], [-2.08, 8.25, 45.79], [-0.29, 9.8, 42.57], [-2.53, -0.25, 40.8], [-2.08, 8.25, 38.69], [-0.29, 9.8, 36.98], [-2.53, -0.25, 35.2], [-2.08, 8.25, 33.42], [-0.3, 9.78, 31.72], [-2.53, -0.24, 29.59], [-2.1, 8.25, 27.84], [-1.64, 5.93, 60.52], [-3.87, 6.7, 58.75], [-3.42, 4.39, 56.65], [-1.63, 5.93, 54.94], [-3.87, 6.71, 53.16], [-3.42, 4.38, 51.39], [-1.64, 5.93, 49.67], [-3.87, 6.7, 47.56], [-3.42, 4.39, 45.79], [-1.63, 5.93, 42.57], [-3.86, 6.7, 40.8], [-3.42, 4.39, 38.69], [-1.63, 5.93, 36.98], [-3.87, 6.71, 35.2], [-3.42, 4.38, 33.42], [-1.61, 5.92, 31.71], [-3.84, 6.69, 29.66], [-3.42, 4.4, 27.82], [-5.66, 5.16, 60.52], [-7.89, 5.93, 58.75], [-7.44, 3.61, 56.65], [-5.65, 5.16, 54.94], [-7.88, 5.93, 53.16], [-7.43, 3.61, 51.39], [-5.65, 5.16, 49.67], [-7.88, 5.93, 47.56], [-7.44, 3.61, 45.79], [-5.65, 5.16, 42.57], [-7.88, 5.93, 40.8], [-7.44, 3.61, 38.69], [-5.65, 5.16, 36.98], [-7.88, 5.93, 35.2], [-7.43, 3.61, 33.42], [-5.65, 5.15, 31.7], [-7.89, 5.91, 29.66], [-7.42, 3.62, 27.82]], "largest_force_eV_per_A": 0.016}, "run_times": ["structure search with the learned potential PET-MAD and D3 (234 atoms): 431 s on 16 vCPUs (Intel Xeon).", "r²SCAN+rVV10 potentials and edges of a bulk crystal in our DFT code, 2 runs (9 atoms): 5 to 9 s each on 16 vCPUs (AMD EPYC).", "HSE06 band edges of a bulk crystal in our DFT code, 2 runs (9 atoms): 7 to 17 s each on 16 vCPUs (AMD EPYC).", "r²SCAN+rVV10 relaxation of a slab in our DFT code, 3 runs (108 to 234 atoms): 107 to 1,179 s each on 16 vCPUs (Intel Xeon).", "r²SCAN+rVV10 single point of a slab in our DFT code, 3 runs (108 to 234 atoms): 48 to 297 s each on 16 vCPUs (AMD EPYC, Intel Xeon)."]}